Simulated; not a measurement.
{"formula": "Ba3AgSbO6", "space_group": "R-3c", "property": "orbital make-up of the electronic states", "method": {"name": "r²SCAN, with Löwdin's projections of the states", "program": "our DFT code", "known_error": "In our tests on 61 crystals, our DFT code and VASP agreed within 0.05 eV on a centre and 1 point on a share nine times in ten, but another choice of orbitals often changes a share by 10 to 60% of itself, and typically moves a centre by 0.1 eV, or by 0.3 for an early metal's d and 0.7 for a metal's p."}, "notes": ["Our DFT code projects the states on free atoms' orbitals, made orthogonal by Löwdin's method, and our own script averages over energy, so counts and shares are approximate.", "A shell's centre is the mean energy of the middle 80% of its filled states, over all its element's atoms, and its marks are the means around their 10% and 90% points. Its count includes its share of the bonds, so a formally empty shell has one too.", "What a shell has below the lowest energy that is counted, as in the 2s bands of N, O and F, is left out, so its count can be short.", "Energies are from the valence-band top, and states are counted down to −12 eV, or −17 for Ba 5p and Sb 5s. A shell may have gaps between its marks, so its centre is a mean and needn't be a level. Weight in a distant band can pull a mark far out, and the centre too.", "The shares of the highest filled and the lowest empty state are means over any states that are degenerate with them. Those within 0.3 eV can differ, since a flatter band nearby can outweigh that state.", "The empty d shell of Ba is projected on for the shares, and not for the counts.", "The d shell of Ba is wide enough to take in part of the neighbours' states, so its weight in the filled states can be too high.", "These states are calculated without spin–orbit coupling, which would split Ba 5p and Sb 5p.", "The remaining notes are on the crystal's structure and ground state.", "r²SCAN puts Cu's and Ag's filled d levels too high, so such a compound's gap is typically 0.8 to 1.5 eV too narrow, and can close."], "caution": "Some of these results are doubtful; see the notes after them.", "values": {"filled_shells": {"Ag 4d": {"electrons_per_atom": 9.9, "centre_eV": -2.15, "lower_mark_eV": -3.2, "upper_mark_eV": -0.4}, "Ba 5p": {"electrons_per_atom": 5.9, "centre_eV": -11.2, "lower_mark_eV": -11.5, "upper_mark_eV": -10.2}, "Sb 5s": {"electrons_per_atom": 0.7, "centre_eV": -7.49, "lower_mark_eV": -8.3, "upper_mark_eV": -7.4}, "Sb 5p": {"electrons_per_atom": 1.1, "centre_eV": -4.3, "lower_mark_eV": -5.2, "upper_mark_eV": -3.7}, "O 2p": {"electrons_per_atom": 5.2, "centre_eV": -2.14, "lower_mark_eV": -4.8, "upper_mark_eV": -0.7}}, "shares_within_0.3_eV_of_the_valence_band_top_percent": {"O 2p": 61, "Ag 4d": 34, "Ba 5d": 3, "the rest": 3}, "shares_within_0.3_eV_of_the_conduction_band_bottom_percent": {"O 2p": 14, "Ba 5d": 10, "Sb 5s": 6, "Ag 4d": 2, "the rest": 69}, "shares_of_the_highest_filled_state_percent": {"O 2p": 67, "Ag 4d": 29, "Ba 5d": 1, "the rest": 2}, "shares_of_the_lowest_empty_state_percent": {"O 2p": 11, "Ba 5d": 9, "Sb 5s": 5, "Ag 4d": 2, "the rest": 73}}, "structure": {"cell": {"a": 10.209, "c": 12.312}, "sites": [["Ag", "6a", 0, 0, 0.25], ["Ba", "18e", 0.3474, 0, 0.25], ["Sb", "6b", 0, 0, 0], ["O", "36f", 0.0161, 0.1686, 0.4051]], "relaxed_in": "r²SCAN", "starting_structure": "a guess, made by putting other elements into another crystal's structure, and relaxing or resizing it with learned potentials"}, "ground_state": {"method": "r²SCAN", "program": "our DFT code", "energy_above_hull_meV_per_atom": 0, "magnetic_order": "none"}, "notes_on_the_results": {"notes": ["The highest energy at which Ba 5p holds most of the states is −10.79 eV, and the next band begins 3.15 eV above that.", "The rest of the states lies in shells that aren't named, such as most elements' outer s, or in no orbital, as between the atoms. At the conduction-band bottom it is so large that the named shells are a poor description. Most metals' empty p shells aren't projected on, so their neighbours' counts and shares take in part of that weight."]}, "run_times": {"this_property": ["Our DFT code, r²SCAN single point with density of states, 2 runs (22 atoms, 4×4×4 k-mesh, 8×8×8 k-mesh for the density of states): 27 to 28 s each on 16 vCPUs (AMD EPYC).", "Of these, the runs added for the analysis of the shells (methods run: r²SCAN) used 7.2 vCPU-minutes.", "Of these, the runs added for the analysis of the band edges (methods run: r²SCAN) used 7.5 vCPU-minutes.", "A calculation may also rest on runs that weren't added for it."]}}